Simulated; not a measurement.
{"material": "I4/mmm Ca₄Bi₂O(001) on C2/c GdNbO₄(110)", "family": "junctions of semiconductors and insulators", "design": {"substrate": "GdNbO4", "film": "Ca4Bi2O", "fit": 1}, "method": "One abrupt interface between two stoichiometric slabs in vacuum, at 0 K, with the film strained to the substrate. Indices are on the axes of each space group's standard setting. Each crystal was relaxed beforehand in r²SCAN+rVV10 in VASP. The learned potential PET-MAD ranked its faces and endings, and with D3 chose the arrangement, and but for magnetic metals and some other magnets set the film's thinning and inner displacements and each slab's far face, which DFT holds as they are. r²SCAN+rVV10 in our DFT code (PAW, 480 eV, dipole correction) relaxed up to 6 Å on each side of the interface, and the same atoms of each slab alone, for up to three pairs of endings. The values are those of the pair with the highest work of separation less the cost of its two cuts, which is the potential's less what the bare slabs gain in DFT. Band edges are those of the unstrained bulk crystals in HSE06, plus any spin–orbit shift from r²SCAN in VASP, lined up by the atoms' potentials in each slab's middle, and followed to the interface along any field there.", "check_against_measurements": {"summary": "The valence offsets were compared with published measurements on 103 pairs, whatever face was measured, and the conduction offsets on 40, many of them derived from measured gaps. They were 0.91 and 0.93 eV off (root mean square). Half of the valence offsets were within 0.38 eV, but 19 missed by over 1 eV, and the worst by 3.9 eV. Sorted afterwards, those with a face that is said to be made neutral by a partly filled plane, or with a warning of a field, did no better than predicting no change, and those with a gap of over 6 eV were about 1.2 eV off. The work and the dipole are unchecked. About a fifth of the library was added after this comparison: most of its magnets, ordered alloys and semimetals, every crystal of over 24 atoms, and those with Pr, Nd or a noble gas.", "properties": {"valence offset": {"bar": "missed, with a mean error in a change of 0.92 eV, against a bar of 0.35 and 1.76 for predicting no change", "least_change_taken_as_resolved": "0.95 eV"}, "conduction offset": {"bar": "missed, with a mean error in a change of 0.70 eV, against a bar of 0.35 and 1.42 for predicting no change", "least_change_taken_as_resolved": "0.95 eV"}}}, "known_limit": "Where our DFT code holds a lanthanide's 4f shell in the core, it uses pslibrary's PAW files with an added f projector. That projector was set by agreement with VASP, so a repeat in VASP isn't wholly independent. Our DFT code often warns that a k-mesh, which is shifted off Γ, lacks the crystal's symmetry. For 107 bulk crystals with that warning, the HSE06 gaps were within 0.1 eV of VASP's. Its effect on the slabs is untested.", "warnings": ["The 4f electrons of Gd are held in the core, as for a trivalent atom, by pslibrary's PAW files with an added f projector that was set by agreement with VASP.", "Nothing tests how far the two crystals would react in time, or whether this interface could be grown. Other faces, endings or oxygen contents can give very different values."], "caution": "Some of these results are doubtful; see the notes after them.", "substrate": {"formula": "GdNbO4", "space_group": "C2/c", "lattice_lengths_A": [7.089, 11.015, 5.095], "face": "(110)", "cells_in_the_ending": 1, "outer_planes_before_relaxing": "GdO, O at 0.5 Å, O at 0.8 Å, NbO at 1.4 Å", "on_the_relaxed_bare_face": "each element's outermost atom lies at a depth of 0.0 Å for O, 0.4 Å for Gd and 1.3 Å for Nb", "hse06_gap_eV": 5.19, "r2scan_rvv10_gap_without_spin_orbit_coupling_eV": 4.12, "spin_orbit_coupling_included": true, "bare_ionisation_energy_eV": 6.19, "bare_electron_affinity_eV": 1.0}, "film": {"formula": "Ca4Bi2O", "space_group": "I4/mmm", "lattice_lengths_A": [4.722, 4.722, 16.466], "face": "(001)", "cells_in_the_ending": 1, "outer_planes_before_relaxing": "Ca, Bi at 0.4 Å, Ca₂O at 2.7 Å", "on_the_relaxed_bare_face": "each element's outermost atom lies at a depth of 0.0 Å for Ca, 0.2 Å for Bi and 2.4 Å for O", "note": "The lattice lengths are the unstrained crystal's, and the bare levels the strained film's.", "hse06_gap_eV": 0.92, "r2scan_rvv10_gap_without_spin_orbit_coupling_eV": 1.15, "spin_orbit_coupling_included": true, "bare_ionisation_energy_eV": 3.65, "bare_electron_affinity_eV": 2.73}, "fit": "4 cells of Ca₄Bi₂O(001) on 3 of GdNbO₄(110), with [1-10] along [1-12], in 93.4 Å² and 228 atoms; the film is strained by +5.0% and −0.2% in the plane and −1.0% along its normal", "values": {"valence_offset_eV": 4.81, "conduction_offset_eV": 0.54, "work_of_separation_J_per_m2": 1.22, "shortest_distance_across_A": 2.27, "interface_dipole_eV": 2.27, "alignment": "staggered (type II), with the lower conduction edge in GdNbO₄ and the higher valence edge in Ca₄Bi₂O"}, "standard_errors": {}, "definitions": {"valence_offset_eV": "The film's valence edge less the substrate's.", "conduction_offset_eV": "The film's conduction edge less the substrate's.", "work_of_separation_J_per_m2": "The energy to part the interface into two relaxed slabs, with the film still strained.", "shortest_distance_across_A": "The shortest distance between an atom of the substrate and one of the film.", "interface_dipole_eV": "How far joining raises the film's levels against the substrate's, from where a common vacuum level puts them."}, "search": ["the learned potential PET-MAD, with D3's dispersion, relaxed 32 placings, and has a work of separation of 1.42 J/m² for this one", "GdNbO₄ ends, before relaxing and in one cell of its face, in GdO, O at 0.5 Å, O at 0.8 Å, NbO at 1.4 Å", "Ca₄Bi₂O ends, before relaxing and in one cell of its face, in Ca, Bi at 0.4 Å, Ca₂O at 2.7 Å", "the potential has no spin, and was given Y in place of Gd"], "other_endings": [], "bonding": "shortest distance across 2.27 Å (Ca–O, the film's atom first); contacts within 1.17 times their covalent radii and 0.7 Å of both atoms' shortest: Ca–O 8.6 per nm² at 2.27–2.78 Å, Bi–Gd 4.3 per nm² at 3.06–3.71 Å", "structure": {"cell_A": [[2.746, 6.114, 0.0], [-12.539, 6.114, 0.0], [0.0, 0.0, 56.0]], "symbols": "Gd O O O Nb O O Nb O O O Gd Gd O O O Nb O O Nb O O O Gd Gd O O O Nb O O Nb O O O Gd Gd O O O Nb O O Nb O O O Gd Gd O O O Nb O O Nb O O O Gd Gd O O O Nb O O Nb O O O Gd Gd O O O Nb O O Nb O O O Gd Gd O O O Nb O O Nb O O O Gd Gd O O O Nb O O Nb O O O Gd Gd O O O Nb O O Nb O O O Gd Gd O O O Nb O O Nb O O O Gd Gd O O O Nb O O Nb O O O Gd Ca Bi Ca Ca O Bi Ca Ca Bi Ca Ca O Bi Ca Ca Bi Ca Ca O Bi Ca Ca Bi Ca Ca O Bi Ca Ca Bi Ca Ca O Bi Ca Ca Bi Ca Ca O Bi Ca Ca Bi Ca Ca O Bi Ca Ca Bi Ca Ca O Bi Ca Ca Bi Ca Ca O Bi Ca Ca Bi Ca Ca O Bi Ca Ca Bi Ca Ca O Bi Ca Ca Bi Ca Ca O Bi Ca", "substrate_atoms": 144, "positions_from_the_learned_potential_A": [[-7.25, 10.46, 7.61], [-3.45, 6.08, 7.15], [-6.42, 8.37, 7.72], [-3.79, 8.95, 8.06], [-7.58, 7.02, 8.39], [-11.33, 5.7, 8.72], [-8.88, 4.39, 9.4], [-4.93, 9.05, 9.57], [-3.59, 7.17, 9.98], [-6.1, 7.81, 10.44], [-6.49, 3.66, 10.79], [-10.28, 5.66, 10.84], [-7.71, 8.2, 12.04], [-6.41, 10.17, 12.08], [-11.87, 6.01, 12.48], [-4.22, 6.65, 12.78], [-7.92, 4.71, 13.29], [-6.73, 3.31, 13.55], [-6.57, 8.21, 14.05], [-5.37, 6.82, 14.31], [-9.07, 4.88, 14.82], [-8.87, 11.63, 15.12], [-4.18, 7.49, 15.56], [-7.92, 9.45, 15.57], [-8.12, 5.89, 16.81], [-6.77, 7.85, 16.82], [-7.17, 3.71, 17.26], [-6.97, 10.45, 17.56], [-5.57, 8.52, 18.07], [-4.38, 7.12, 18.33], [-12.06, 5.91, 18.83], [-8.12, 10.63, 19.09], [-6.72, 8.69, 19.6], [-4.18, 9.33, 19.91], [-9.66, 5.18, 20.34], [-3.24, 7.14, 20.28], [-5.77, 9.71, 21.5], [-9.56, 11.65, 21.59], [-4.84, 7.55, 21.9], [-7.35, 8.22, 22.34], [-5.92, 6.25, 22.77], [-9.88, 4.85, 23.04], [-4.69, 9.7, 23.65], [-3.41, 8.38, 23.89], [-7.13, 6.47, 24.25], [-4.45, 6.94, 24.43], [-7.34, 9.2, 25.25], [-8.69, 5.0, 24.84], [0.2, 4.34, 7.61], [-8.55, 6.08, 7.15], [-11.52, 8.37, 7.72], [-8.89, 8.95, 8.06], [-0.14, 0.91, 8.39], [-1.14, 5.7, 8.72], [1.31, 4.39, 9.4], [-10.02, 9.05, 9.57], [-8.69, 7.17, 9.98], [-11.19, 7.81, 10.44], [-8.84, 9.78, 10.79], [-0.09, 5.66, 10.84], [-0.26, 2.08, 12.04], [1.04, 4.05, 12.08], [-1.68, 6.01, 12.48], [-9.32, 6.65, 12.78], [-10.27, 10.82, 13.29], [-9.08, 9.43, 13.55], [0.88, 2.1, 14.05], [-10.47, 6.82, 14.31], [1.12, 4.88, 14.82], [-1.43, 5.52, 15.12], [-9.28, 7.49, 15.56], [-0.48, 3.33, 15.57], [2.07, 5.89, 16.81], [0.68, 1.74, 16.82], [-9.52, 9.82, 17.26], [0.47, 4.34, 17.56], [-10.67, 8.52, 18.07], [-9.47, 7.12, 18.33], [-1.87, 5.91, 18.83], [-0.68, 4.52, 19.09], [0.72, 2.58, 19.6], [-9.27, 9.33, 19.91], [0.52, 5.18, 20.35], [-8.32, 7.15, 20.3], [-10.85, 9.66, 21.51], [-2.13, 5.53, 21.61], [-9.93, 7.51, 21.94], [0.08, 2.01, 22.34], [-11.08, 6.26, 22.76], [0.29, 4.76, 23.01], [-9.69, 9.64, 23.62], [-8.36, 8.34, 23.94], [-12.18, 6.37, 24.36], [-9.62, 7.08, 24.7], [0.15, 2.9, 25.08], [1.52, 4.79, 24.83], [-4.9, 4.34, 7.61], [1.64, 6.08, 7.15], [-4.07, 2.26, 7.72], [-1.44, 2.84, 8.06], [-2.49, 7.02, 8.39], [-6.23, 5.7, 8.72], [-3.79, 4.39, 9.4], [-2.58, 2.93, 9.57], [-1.24, 1.06, 9.98], [-1.0, 7.81, 10.44], [-1.4, 3.66, 10.79], [-5.19, 5.66, 10.84], [-2.61, 8.2, 12.04], [-4.06, 4.05, 12.08], [-6.77, 6.01, 12.48], [0.87, 6.65, 12.78], [-2.83, 4.71, 13.29], [-1.63, 3.31, 13.55], [-4.22, 2.1, 14.05], [-0.28, 6.82, 14.31], [-3.98, 4.88, 14.82], [-6.53, 5.52, 15.12], [-1.83, 1.37, 15.56], [-5.57, 3.33, 15.57], [-3.03, 5.89, 16.81], [-1.67, 7.85, 16.82], [-2.07, 3.71, 17.26], [-4.62, 4.34, 17.56], [-3.22, 2.4, 18.07], [-2.03, 1.01, 18.33], [-6.97, 5.91, 18.83], [-5.77, 4.52, 19.09], [-4.38, 2.58, 19.6], [-1.83, 3.21, 19.91], [-4.56, 5.17, 20.35], [-0.88, 1.02, 20.29], [-3.43, 3.56, 21.52], [-7.18, 5.57, 21.59], [-2.46, 1.38, 22.02], [-2.24, 8.12, 22.41], [-0.88, 6.19, 22.78], [-4.83, 4.73, 23.06], [-2.34, 3.49, 23.67], [-1.04, 2.15, 23.89], [-1.93, 6.26, 24.4], [0.6, 6.9, 24.71], [-5.11, 3.02, 25.29], [-3.6, 4.85, 24.89], [-5.47, 4.31, 48.85], [-4.1, 7.36, 48.73], [-6.36, 6.6, 46.38], [-3.22, 5.07, 46.37], [-5.47, 4.31, 46.43], [-4.1, 7.37, 44.09], [-5.47, 4.31, 43.74], [-4.1, 7.36, 40.86], [-5.47, 4.31, 40.51], [-3.22, 5.07, 38.22], [-6.35, 6.6, 38.22], [-4.1, 7.37, 38.22], [-5.47, 4.31, 35.94], [-4.1, 7.36, 35.58], [-5.47, 4.31, 32.71], [-4.1, 7.36, 32.36], [-6.36, 6.55, 30.14], [-3.15, 5.12, 30.1], [-5.53, 4.26, 30.12], [-4.17, 7.23, 27.83], [-5.58, 4.1, 27.73], [-11.74, 7.36, 48.85], [-10.37, 10.42, 48.73], [-0.09, 3.54, 46.38], [-9.49, 8.13, 46.37], [-11.74, 7.36, 46.43], [-10.37, 10.42, 44.09], [-11.74, 7.36, 43.74], [-10.37, 10.42, 40.86], [-11.74, 7.36, 40.51], [-9.49, 8.13, 38.22], [-0.09, 3.54, 38.22], [-10.37, 10.42, 38.22], [-11.74, 7.37, 35.94], [-10.37, 10.42, 35.58], [-11.74, 7.36, 32.71], [-10.37, 10.42, 32.36], [-0.07, 3.64, 30.03], [-9.55, 8.14, 30.09], [-11.75, 7.38, 30.37], [-10.2, 10.47, 27.77], [-11.29, 7.39, 26.31], [-7.24, 8.89, 48.85], [-8.61, 5.84, 48.73], [-8.12, 11.19, 46.38], [-4.98, 9.66, 46.37], [-7.24, 8.89, 46.43], [-8.61, 5.84, 44.09], [-7.24, 8.89, 43.74], [-8.61, 5.84, 40.86], [-7.23, 8.89, 40.51], [-4.98, 9.66, 38.22], [-8.12, 11.19, 38.22], [-8.61, 5.84, 38.22], [-7.23, 8.89, 35.94], [-8.61, 5.84, 35.58], [-7.24, 8.89, 32.71], [-8.61, 5.84, 32.36], [-8.15, 11.24, 30.1], [-5.02, 9.58, 30.17], [-7.25, 8.83, 30.12], [-8.56, 5.74, 27.88], [-7.2, 8.77, 27.51], [-0.97, 5.83, 48.85], [-2.34, 2.78, 48.73], [-1.85, 8.13, 46.38], [1.29, 6.6, 46.37], [-0.97, 5.83, 46.43], [-2.34, 2.78, 44.09], [-0.97, 5.84, 43.74], [-2.34, 2.78, 40.86], [-0.96, 5.84, 40.51], [1.29, 6.6, 38.22], [-1.85, 8.13, 38.22], [-2.34, 2.78, 38.22], [-0.97, 5.84, 35.94], [-2.34, 2.78, 35.58], [-0.97, 5.84, 32.71], [-2.34, 2.78, 32.36], [-1.78, 8.09, 30.13], [1.31, 6.68, 29.97], [-0.92, 5.88, 30.41], [-2.34, 3.2, 27.76], [-1.14, 7.21, 26.27]], "relaxed_positions_A": [[-7.25, 10.46, 7.61], [-3.45, 6.08, 7.15], [-6.42, 8.37, 7.72], [-3.79, 8.95, 8.06], [-7.58, 7.02, 8.39], [-11.33, 5.7, 8.72], [-8.88, 4.39, 9.4], [-4.93, 9.05, 9.57], [-3.59, 7.17, 9.98], [-6.1, 7.81, 10.44], [-6.49, 3.66, 10.79], [-10.28, 5.66, 10.84], [-7.71, 8.2, 12.04], [-6.41, 10.17, 12.08], [-11.87, 6.01, 12.48], [-4.22, 6.65, 12.78], [-7.92, 4.71, 13.29], [-6.73, 3.31, 13.55], [-6.57, 8.21, 14.05], [-5.37, 6.82, 14.31], [-9.07, 4.88, 14.82], [-8.87, 11.63, 15.12], [-4.18, 7.49, 15.56], [-7.92, 9.45, 15.57], [-8.12, 5.89, 16.81], [-6.77, 7.85, 16.82], [-7.17, 3.71, 17.26], [-6.97, 10.45, 17.56], [-5.57, 8.52, 18.07], [-4.38, 7.12, 18.33], [-12.06, 5.91, 18.83], [-8.12, 10.63, 19.09], [-6.72, 8.69, 19.6], [-4.18, 9.33, 19.91], [-9.67, 5.18, 20.33], [-3.23, 7.14, 20.35], [-5.77, 9.71, 21.56], [-9.55, 11.65, 21.64], [-4.91, 7.53, 21.88], [-7.4, 8.24, 22.37], [-5.93, 6.24, 22.82], [-9.91, 4.84, 23.08], [-4.68, 9.69, 23.68], [-3.4, 8.36, 23.96], [-7.17, 6.47, 24.26], [-4.52, 6.95, 24.43], [-7.37, 9.15, 25.32], [-8.69, 4.97, 24.95], [0.2, 4.34, 7.61], [-8.55, 6.08, 7.15], [-11.52, 8.37, 7.72], [-8.89, 8.95, 8.06], [-0.14, 0.91, 8.39], [-1.14, 5.7, 8.72], [1.31, 4.39, 9.4], [-10.02, 9.05, 9.57], [-8.69, 7.17, 9.98], [-11.19, 7.81, 10.44], [-8.84, 9.78, 10.79], [-0.09, 5.66, 10.84], [-0.26, 2.08, 12.04], [1.04, 4.05, 12.08], [-1.68, 6.01, 12.48], [-9.32, 6.65, 12.78], [-10.27, 10.82, 13.29], [-9.08, 9.43, 13.55], [0.88, 2.1, 14.05], [-10.47, 6.82, 14.31], [1.12, 4.88, 14.82], [-1.43, 5.52, 15.12], [-9.28, 7.49, 15.56], [-0.48, 3.33, 15.57], [2.07, 5.89, 16.81], [0.68, 1.74, 16.82], [-9.52, 9.82, 17.26], [0.47, 4.34, 17.56], [-10.67, 8.52, 18.07], [-9.47, 7.12, 18.33], [-1.87, 5.91, 18.83], [-0.68, 4.52, 19.09], [0.72, 2.58, 19.6], [-9.27, 9.33, 19.91], [0.51, 5.17, 20.34], [-8.32, 7.15, 20.36], [-10.85, 9.67, 21.58], [-2.11, 5.54, 21.65], [-9.98, 7.5, 21.95], [0.05, 2.02, 22.4], [-11.09, 6.26, 22.85], [0.26, 4.76, 23.06], [-9.71, 9.65, 23.68], [-8.37, 8.33, 24.01], [-12.21, 6.39, 24.42], [-9.67, 7.06, 24.69], [0.16, 2.88, 25.16], [1.51, 4.79, 24.96], [-4.9, 4.34, 7.61], [1.64, 6.08, 7.15], [-4.07, 2.26, 7.72], [-1.44, 2.84, 8.06], [-2.49, 7.02, 8.39], [-6.23, 5.7, 8.72], [-3.79, 4.39, 9.4], [-2.58, 2.93, 9.57], [-1.24, 1.06, 9.98], [-1.0, 7.81, 10.44], [-1.4, 3.66, 10.79], [-5.19, 5.66, 10.84], [-2.61, 8.2, 12.04], [-4.06, 4.05, 12.08], [-6.77, 6.01, 12.48], [0.87, 6.65, 12.78], [-2.83, 4.71, 13.29], [-1.63, 3.31, 13.55], [-4.22, 2.1, 14.05], [-0.28, 6.82, 14.31], [-3.98, 4.88, 14.82], [-6.53, 5.52, 15.12], [-1.83, 1.37, 15.56], [-5.57, 3.33, 15.57], [-3.03, 5.89, 16.81], [-1.67, 7.85, 16.82], [-2.07, 3.71, 17.26], [-4.62, 4.34, 17.56], [-3.22, 2.4, 18.07], [-2.03, 1.01, 18.33], [-6.97, 5.91, 18.83], [-5.77, 4.52, 19.09], [-4.38, 2.58, 19.6], [-1.83, 3.21, 19.91], [-4.57, 5.16, 20.35], [-0.88, 1.02, 20.36], [-3.42, 3.56, 21.6], [-7.17, 5.55, 21.61], [-2.51, 1.39, 22.02], [-2.29, 8.14, 22.42], [-0.88, 6.21, 22.86], [-4.84, 4.73, 23.11], [-2.32, 3.53, 23.72], [-1.04, 2.17, 23.97], [-2.0, 6.37, 24.43], [0.54, 6.92, 24.7], [-5.11, 3.01, 25.34], [-3.62, 4.88, 25.02], [-5.47, 4.3, 48.93], [-4.1, 7.35, 48.81], [-6.35, 6.59, 46.46], [-3.22, 5.06, 46.45], [-5.47, 4.3, 46.51], [-4.1, 7.36, 44.17], [-5.47, 4.3, 43.82], [-4.1, 7.35, 40.94], [-5.47, 4.3, 40.59], [-3.21, 5.06, 38.3], [-6.35, 6.59, 38.3], [-4.1, 7.36, 38.3], [-5.47, 4.3, 36.01], [-4.1, 7.35, 35.66], [-5.47, 4.3, 32.79], [-4.09, 7.36, 32.43], [-6.36, 6.55, 30.23], [-3.13, 5.12, 30.16], [-5.52, 4.24, 30.15], [-4.18, 7.23, 27.84], [-5.61, 4.13, 27.84], [-11.74, 7.35, 48.93], [-10.37, 10.41, 48.81], [-0.08, 3.53, 46.46], [-9.49, 8.12, 46.45], [-11.74, 7.35, 46.51], [-10.36, 10.41, 44.17], [-11.74, 7.35, 43.82], [-10.37, 10.41, 40.94], [-11.74, 7.36, 40.59], [-9.48, 8.12, 38.3], [-0.08, 3.53, 38.3], [-10.37, 10.41, 38.3], [-11.74, 7.36, 36.01], [-10.37, 10.41, 35.66], [-11.74, 7.35, 32.79], [-10.36, 10.41, 32.43], [-0.07, 3.63, 30.12], [-9.56, 8.13, 30.18], [-11.74, 7.36, 30.42], [-10.19, 10.4, 27.86], [-11.27, 7.38, 26.42], [-7.23, 8.88, 48.93], [-8.61, 5.83, 48.81], [-8.11, 11.18, 46.46], [-4.98, 9.65, 46.45], [-7.23, 8.88, 46.51], [-8.6, 5.83, 44.17], [-7.23, 8.88, 43.82], [-8.6, 5.83, 40.94], [-7.23, 8.88, 40.59], [-4.98, 9.65, 38.3], [-8.11, 11.18, 38.3], [-8.6, 5.83, 38.3], [-7.23, 8.88, 36.01], [-8.6, 5.83, 35.66], [-7.23, 8.88, 32.79], [-8.6, 5.83, 32.43], [-8.16, 11.24, 30.19], [-5.03, 9.58, 30.26], [-7.24, 8.81, 30.14], [-8.57, 5.73, 27.96], [-7.23, 8.77, 27.63], [-0.96, 5.82, 48.93], [-2.34, 2.77, 48.81], [-1.84, 8.12, 46.46], [1.29, 6.59, 46.45], [-0.96, 5.82, 46.51], [-2.33, 2.77, 44.17], [-0.96, 5.83, 43.82], [-2.33, 2.77, 40.94], [-0.96, 5.83, 40.59], [1.29, 6.59, 38.3], [-1.84, 8.12, 38.3], [-2.33, 2.77, 38.3], [-0.96, 5.83, 36.01], [-2.33, 2.77, 35.66], [-0.96, 5.83, 32.79], [-2.33, 2.77, 32.43], [-1.77, 8.07, 30.21], [1.32, 6.66, 30.06], [-0.91, 5.88, 30.47], [-2.27, 3.25, 27.76], [-1.16, 7.27, 26.34]], "largest_force_eV_per_A": 0.072}, "notes_on_the_results": {"warnings": ["The joined cell has rearranged, moving an atom of Ca in Ca₄Bi₂O by 1.9 Å, and another search could end elsewhere.", "The crystals have begun to react or mix, and the values include that. These atoms have lost at least half of their shortest bonds to their own crystal, and are bonded to the other: 2 Ca of Ca₄Bi₂O (from O to O)."]}, "run_times": ["structure search with the learned potential PET-MAD and D3 (228 atoms): 689 s on 16 vCPUs (AMD EPYC).", "r²SCAN+rVV10 potentials and edges of a bulk crystal in our DFT code (12 atoms): 18 s on 16 vCPUs (AMD EPYC).", "HSE06 band edges of a bulk crystal in our DFT code (12 atoms): 48 s on 16 vCPUs (AMD EPYC).", "r²SCAN+rVV10 potentials and edges of a bulk crystal in our DFT code (7 atoms): 9 s on 16 vCPUs (Intel Xeon).", "HSE06 band edges of a bulk crystal in our DFT code (7 atoms): 7 s on 16 vCPUs (AMD EPYC).", "r²SCAN+rVV10 relaxation of a slab in our DFT code (228 atoms): 5,156 s on 60 vCPUs (Intel Xeon).", "r²SCAN+rVV10 single point of a slab in our DFT code (228 atoms): 703 s on 60 vCPUs (AMD EPYC).", "r²SCAN+rVV10 relaxation of a slab in our DFT code (144 atoms): 831 s on 16 vCPUs (AMD EPYC).", "r²SCAN+rVV10 single point of a slab in our DFT code (144 atoms): 323 s on 16 vCPUs (AMD EPYC).", "r²SCAN+rVV10 relaxation of a slab in our DFT code (84 atoms): 180 s on 16 vCPUs (AMD EPYC).", "r²SCAN+rVV10 single point of a slab in our DFT code (84 atoms): 78 s on 16 vCPUs (AMD EPYC)."]}